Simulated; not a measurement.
{"formula": "Ra2MgMoO6", "space_group": "Fm-3m", "property": "lattice thermal conductivity", "of": {"temperature_K": 300}, "method": {"name": "the phonons' Boltzmann equation with three-phonon, four-phonon and isotope scattering, and wave-like tunnelling between branches, on forces from r²SCAN", "program": "The DFT code, phono3py 4.13 and FourPhonon 1.3, with our own scripts for the force constants", "known_error": "In our test of r²SCAN near 300 K on 44 crystals that are bonded in three dimensions, it lay typically 13% above single crystals' measured values and 50% above polycrystals', and one in ten was off by a factor of 2."}, "notes": ["The crystal is taken as perfectly ordered, and any mixing of its elements on one kind of site, as in a solid solution, would usually lower the conductivity, and greatly if their masses differ widely.", "The conductivity is a mean over directions, for the perfect lattice as it is at 0 K, whether or not that survives to this temperature.", "The force constants were fitted to the forces in 52 randomly displaced supercells, with Born charges found by perturbation theory with r²SCAN.", "The strongest bonds set the cubic forces' share, which says little of a loosely held atom.", "The carriers' medians are weighted by the heat that each mode carries, and that of the free path needn't be the product of the other two. These medians follow whichever modes still carry the heat, so more scattering can raise them.", "Branches are counted from the lowest at each wavevector.", "The phonons' mesh has 729 wavevectors, and a listed mode's share of the heat is that of all its equivalent wavevectors together. The modes nearest Γ also stand for the longer waves that the mesh misses, so their shares, and those of the lowest frequencies, depend on the mesh.", "Tunnelling between branches is in the conductivity, and is left out of the shares of the heat and of the medians.", "Ra is taken as one isotope, and the defects that radioactive decay leaves in a real crystal, which lower its conductivity, are left out.", "Wavevectors q are in the reciprocal axes of the conventional cell.", "The vibrations are calculated without spin–orbit coupling, which can shift them with such heavy atoms.", "The remaining notes are on the crystal's structure and ground state.", "Nearly all the compounds of Ra from which the hull is built are copies of like elements' compounds, so a missing competing phase is likelier than usual.", "The gap in r²SCAN is typically 20 to 30% too narrow, by our tests."], "values": {"conductivity_W_per_m_K": 5.6, "isotopically_pure_conductivity_W_per_m_K": 5.6, "conductivity_in_100_nm_grains_W_per_m_K": 3.6, "frequency_below_which_heat_is_carried_in_100_nm_grains_cm-1": {"50%": 70, "90%": 314}, "percent_of_heat_by_the_lowest_three_branches_in_100_nm_grains": 67, "lattice_thermal_diffusivity_mm2_per_s": 2.3, "isochoric_heat_capacity_MJ_per_m3_K": 2.41, "heat_carriers": {"median_free_path_nm": 59, "median_speed_km_per_s": 2.7, "median_lifetime_ps": 19, "percent_of_heat_capacity_that_carries_half_the_heat": 0.72}, "frequency_below_which_heat_is_carried_cm-1": {"50%": 60, "90%": 235}, "percent_of_heat_by_frequency_cm-1": {"0 to 50": 40, "50 to 100": 43, "100 to 150": 2, "150 to 200": 3, "200 to 250": 2, "250 to 300": 2, "300 to 350": 2, "350 to 400": 2, "over 400": 4}, "percent_of_heat_by_branch": {"1": 19, "2": 30, "3": 30, "4": 1, "5": 2, "6": 4, "7 to 30": 15}, "modes_that_carry_the_most_heat": [{"branch": 3, "at": "q = (1/9, 1/9, 1/9)", "equivalent_wavevectors": 8, "frequency_cm-1": 43, "speed_km_per_s": 5.2, "lifetime_ps": 37, "percent_of_heat": 11.2}, {"branch": 3, "at": "q = (1/3, 1/9, 1/9)", "equivalent_wavevectors": 24, "frequency_cm-1": 72, "speed_km_per_s": 3.9, "lifetime_ps": 19, "percent_of_heat": 6.9}, {"branch": 2, "at": "q = (2/9, 2/9, 0)", "equivalent_wavevectors": 12, "frequency_cm-1": 42, "speed_km_per_s": 2.9, "lifetime_ps": 59, "percent_of_heat": 6.3}, {"branch": 3, "at": "q = (2/9, 2/9, 0)", "equivalent_wavevectors": 12, "frequency_cm-1": 65, "speed_km_per_s": 4.2, "lifetime_ps": 21, "percent_of_heat": 4.9}, {"branch": 2, "at": "q = (1/3, 1/9, 1/9)", "equivalent_wavevectors": 24, "frequency_cm-1": 46, "speed_km_per_s": 2.6, "lifetime_ps": 29, "percent_of_heat": 4.8}, {"branch": 1, "at": "q = (2/9, 0, 0)", "equivalent_wavevectors": 6, "frequency_cm-1": 30, "speed_km_per_s": 3.1, "lifetime_ps": 58, "percent_of_heat": 4.5}, {"branch": 2, "at": "q = (2/9, 0, 0)", "equivalent_wavevectors": 6, "frequency_cm-1": 30, "speed_km_per_s": 3.1, "lifetime_ps": 58, "percent_of_heat": 4.5}, {"branch": 2, "at": "q = (4/9, 2/9, 0)", "equivalent_wavevectors": 24, "frequency_cm-1": 60, "speed_km_per_s": 2.0, "lifetime_ps": 29, "percent_of_heat": 2.4}], "heat_capacity_weighted_anharmonic_linewidth_percent_of_frequency": 2.4, "cubic_forces_at_classical_thermal_displacements_percent_of_harmonic": 15, "four_phonon_percent_of_heat_carrying_phonons_scattering": 5, "tunnelling_percent_of_conductivity": 5}, "structure": {"cell": {"a": 8.227}, "sites": [["Ra", "8c", 0.25, 0.25, 0.25], ["Mg", "4a", 0, 0, 0], ["Mo", "4b", 0.5, 0.5, 0.5], ["O", "24e", 0.2643, 0, 0]], "relaxed_in": "r²SCAN", "starting_structure": "a guess, made by putting other elements into another crystal's structure, with its cell estimated from like compounds, by learned potentials and a fit to DFT's volumes"}, "ground_state": {"method": "r²SCAN", "program": "dft", "energy_above_hull_meV_per_atom": 0, "magnetic_order": "none"}, "notes_on_the_results": {"notes": ["The conductivity would be 5% higher without four-phonon scattering, and unchanged in the relaxation-time approximation.", "Our own correction for the longest sound waves, which phono3py's mesh samples poorly, gives 14% of the conductivity.", "The grains' walls are taken to scatter every phonon. The conductivity in grains includes 0.29 W/(m K) of tunnelling, which was calculated again with the walls' scattering added to the modes' widths.", "Tunnelling isn't calculated again for the mean values without four-phonon scattering and with one isotope of each element, but is held at 0.30 W/(m K).", "By the fitted force constants, the lowest optical mode at Γ is 102 cm⁻¹, with 100% of its kinetic energy on Ra; and the lowest mode of the waves that double the cell, at L, is 72 cm⁻¹, moving the atoms mostly across the wavevector, with 84% of its kinetic energy on Ra and 10% on Mo. A mode can be low because its atoms are heavy, so these shares needn't show which atom is held most loosely.", "A separate calculation of its harmonic spectrum, by frozen waves, found no imaginary mode at its own wavevectors."]}, "run_times": {"this_property": ["Drawing of randomly displaced supercells: 1 s on 4 vCPUs (AMD EPYC).", "r²SCAN single point, 34 runs: from 34 s (30 atoms, 12 k-points) to 2.2 min (40 atoms, 12 k-points) on 4 vCPUs (Intel Xeon), summing to 48 min.", "r²SCAN single point, 22 runs (50 atoms): from 24 s (2×2×2 k-mesh) to 54 s (12 k-points) on 16 vCPUs, summing to 12 min.", "r²SCAN DFPT permittivity and Born charges with their ground state (10 atoms, 5×5×5 k-mesh, 6×6×6 k-mesh for the field's response in a reduced basis, 10×10×10 k-mesh for the sum of the electric susceptibility): 3.5 min on 4 vCPUs (Intel Xeon).", "phono3py and FourPhonon, phonon Boltzmann transport with three-phonon scattering and randomly sampled four-phonon processes, after a fit of force constants to given forces (10 atoms, 729 three-phonon q-points): 69 s on 16 vCPUs (AMD EPYC).", "Together these used 6.9 vCPU-hours."]}}